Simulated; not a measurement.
{"property": "nucleation of a metal on a surface: a small cluster, flat against heaped", "metal": "Mn", "atoms": 3, "substrate": "Ta(110)", "series": ["Mn clusters on Ta(110), by the number of atoms", "Clusters of 3 atoms on Ta(110), by the metal", "Clusters of 3 Mn atoms, by the substrate"], "slab": "The slab was cut from the bulk crystal, and its lowest 48 atoms are held. Its cell has 96 atoms.", "method": "Plane-wave PAW DFT, with a dipole correction, a 3×3 k-mesh and 0.15 eV of Gaussian smearing, from which the energies are extrapolated to none. r²SCAN+rVV10 (cutoff 510 eV) chose the structures. RPBE (420 eV) and PBEsol (420 eV) relaxed those again wherever they give a value, with no wider search. Each of these has its own lattice constant. In the DFT code each final energy had a search for lower electronic states with collinear spins, which doesn't try every magnetic order. There is no spin–orbit, zero-point or thermal term, and no vibrations were calculated. The free atom is in each method's lowest state, which needn't be the real atom's.", "search": "The learned potentials PET-MAD-S v1.6.0 and PET-OMat-S v1.0.0 (with D3) relaxed 200 random, grown and altered starts, and any that split or came within 4.3 Å of its periodic image was dropped. r²SCAN+rVV10 at 450 eV on a 2×2 k-mesh shifted off Γ began to relax 9 of their low structures, and went on with 8, of which 4 had the full settings. A potential also chose some of the relaxations' steps, but every structure here ends on DFT's own forces (at most 0.06 eV/Å, or 0.08 in the other relaxed methods).", "definitions": "A cluster is heaped if an atom sits on top of others, or stands over 1.2 Å above one and clearly further from the slab, so an upright one counts. Any other is called flat, and can be tilted, puckered or even three-dimensional. Either may be a saddle. One under which a bond of the slab has parted counts apart, as reacted. Reactions, alloying and defects weren't searched for. But for their difference, the energies are of the lower of flat and heaped, and a positive binding is a gain.", "known_errors": "This method missed our own marks against measurements. In r²SCAN+rVV10, dimers' binding on metals had a median error of 47% (0.09 eV; always guessing the measured median gives 34%), too strong in 6 of 14, with the right sign in 10 of 11 changes over 0.1 eV. Lone atoms' binding, nearly all on metals, had a median error of 26% (0.53 eV; always guessing the measured median gives 15%), too strong in 21 of 26, with the right sign in 48 of 62 changes over 0.1 eV. Whether the flat cluster of six is the lower gave the observed wetting in 50 of 59 pairs, and wrongly said 'wets' in 9 and 'does not wet' in 0, while guessing that metals alone are wetted gets 50. No nitride, silica or passivated face was among these. A search of twice the effort from another seed, on 25 random pairs of this sort, ended over 0.1 eV lower for 8 of 129 structures and as much higher for 1 (by at most 1.2 eV, or 11% of that one's binding against free atoms). It found 6 forms that the first hadn't, and missed 3. With a denser mesh (and a metal one layer thicker) or a wider sheet, the binding per atom of 12 clusters of four against free atoms moved by at most 0.09 eV (2%). Heaped less flat moved by at most 0.11 eV (10% of its mean size), but for one case whose new search missed the lowest heap, by 2.0 eV.", "energies_eV": {"binding per atom, against lone adatoms": {"r²SCAN+rVV10": 0.07, "RPBE": 0.08, "PBEsol": 0.17}, "binding of the last atom, against a lone adatom": {"r²SCAN+rVV10": 0.16, "RPBE": 0.19, "PBEsol": 0.32}, "binding per atom, against free atoms": {"r²SCAN+rVV10": 3.51, "RPBE": 3.09, "PBEsol": 3.98}}, "agreement_on_the_sign": {"binding per atom, against lone adatoms": "all 3 methods agree"}, "forms_not_found": {"heaped": "Of the heaped structures that r²SCAN+rVV10 followed, 2 became flat."}, "structures_in_r²SCAN+rVV10": {"surface_cell_ang": [[11.41, -8.07], [7.61, 10.76]], "flat": {"shape": "planar", "raised_atoms": 0, "distances_between_neighbours_ang": [2.87, 2.88], "each_atom's_nearest_in_the_slab_ang": ["Ta 2.63, Ta 2.64, Ta 2.97", "Ta 2.61, Ta 2.68", "Ta 2.61, Ta 2.68"], "heights_over_the_clean_slab's_highest_atom_but_H_ang": [2.0, 2.05, 2.05], "largest_move_of_a_slab_atom_but_H_ang": 0.13, "bader_charge_e": -0.15, "atoms'_Hirshfeld_moments_muB": [-4.1, -4.2, -4.2], "moment_of_the_cell_muB": -9.7, "work_function_eV": 4.38, "binding_within_the_cluster_lifted_off_and_frozen_eV": 1.73, "binding_of_that_frozen_cluster_to_the_slab_eV": 8.81, "distance_to_its_periodic_image_ang": 9.8, "atoms_from_its_middle_ang": ["Mn -1.26 0.90 -0.04", "Mn -0.34 -1.84 0.02", "Mn 1.61 0.94 0.02"], "nearest_slab_atoms_ang": ["Ta 0.66 -0.47 -1.97", "Ta -0.21 2.32 -1.99", "Ta -2.26 -0.57 -1.99", "Ta -1.26 -3.27 -2.06", "Ta 2.66 2.27 -2.06", "Ta -3.10 2.19 -1.98", "Ta 1.60 -3.16 -1.97", "Ta 3.52 -0.46 -1.97"]}}, "lone_adatom": {"binding_against_the_free_atom_eV": {"r²SCAN+rVV10": 3.45, "RPBE": 3.01, "PBEsol": 3.81}, "in_r²SCAN+rVV10": {"each_atom's_nearest_in_the_slab_ang": ["Ta 2.65, Ta 2.65, Ta 3.03, Ta 3.03"], "heights_over_the_clean_slab's_highest_atom_but_H_ang": [2.01], "largest_move_of_a_slab_atom_but_H_ang": 0.07, "bader_charge_e": -0.01, "atoms'_Hirshfeld_moments_muB": [4.2], "moment_of_the_cell_muB": 2.8, "work_function_eV": 4.69}}, "free_atom's_unpaired_electrons": {"r²SCAN+rVV10": 5.0, "RPBE": 5.0, "PBEsol": 5.0}, "clean_slab_in_r²SCAN+rVV10": {"work_function_eV": 4.99}, "other_runs": "Those of the lone adatom, the clean slab and the other references are in this pair's record of two atoms, and each smaller cluster's in its own.", "run_times": ["search for a cluster's structures on the learned potential PET-MAD-S v1.6.0 (99 atoms): 548 s on 8 vCPUs (AMD EPYC).", "search for a cluster's structures on the learned potential PET-OMat-S v1.0.0 (99 atoms): 376 s on 8 vCPUs (AMD EPYC).", "r²SCAN+rVV10 points of a first look at a cluster (first steps chosen on PET-MAD-S v1.6.0, corrected to them), in the DFT code, 4 runs (99 atoms): 784 to 1,578 s each on 32 vCPUs (AMD EPYC 9755, Intel Xeon).", "r²SCAN+rVV10 points of a first look at a cluster (first steps chosen on PET-OMat-S v1.0.0, corrected to them), in the DFT code, 4 runs (99 atoms): 1,168 to 1,982 s each on 32 vCPUs (AMD EPYC 9755, Intel Xeon).", "r²SCAN+rVV10 points of a first look at a cluster (first steps chosen on PET-OMat-S v1.0.0, corrected to them), in the DFT code (99 atoms): 2,993 s on 16 vCPUs (Intel Xeon).", "r²SCAN+rVV10 points that relax a cluster (first steps chosen on PET-OMat-S v1.0.0, corrected to them), in the DFT code, 3 runs (99 atoms): 714 to 2,659 s each on 16 vCPUs (AMD EPYC, Intel Xeon Platinum 8375C).", "r²SCAN+rVV10 points that relax a cluster (first steps chosen on PET-MAD-S v1.6.0, corrected to them), in the DFT code, 3 runs (99 atoms): 830 to 1,966 s each on 32 vCPUs (AMD EPYC, AMD EPYC 9755, Intel Xeon).", "r²SCAN+rVV10 points that relax a cluster (first steps chosen on PET-OMat-S v1.0.0, corrected to them), in the DFT code, 2 runs (99 atoms): 2,557 to 4,226 s each on 32 vCPUs (AMD EPYC).", "r²SCAN+rVV10 points that relax a cluster, with the search for lower states (first steps chosen on PET-OMat-S v1.0.0, corrected to them), in the DFT code, 4 runs (99 atoms): 2,491 to 7,522 s each on 32 vCPUs (AMD EPYC, Intel Xeon).", "relaxation of a cluster on the slab, with no result as it ran out of memory, 2 runs: 1,357 to 1,366 s each on 16 vCPUs (AMD EPYC, Intel Xeon).", "RPBE points that relax a cluster, with the search for lower states (first steps chosen on PET-OMat-S v1.0.0, corrected to them), in the DFT code (99 atoms): 1,219 s on 32 vCPUs (Intel Xeon).", "PBEsol points that relax a cluster, with the search for lower states (first steps chosen on PET-OMat-S v1.0.0, corrected to them), in the DFT code (99 atoms): 1,412 s on 32 vCPUs (Intel Xeon).", "r²SCAN+rVV10 single points of a cluster lifted off its slab, with the search for lower states, in the DFT code (3 atoms): 132 s on 8 vCPUs (AMD EPYC 9755)."]}